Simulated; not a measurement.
{"formula": "Sc4NiB14", "space_group": "P4/mnc", "property": "orbital make-up of the electronic states", "method": {"name": "r²SCAN, with Löwdin's projections of the states", "program": "our DFT code", "known_error": "In our tests on 61 crystals, our DFT code and VASP agreed within 0.05 eV on a centre and 1 point on a share nine times in ten, but another choice of orbitals often changes a share by 10 to 60% of itself, and typically moves a centre by 0.1 eV, or by 0.3 for an early metal's d and 0.7 for a metal's p."}, "notes": ["Our DFT code projects the states on free atoms' orbitals, made orthogonal by Löwdin's method, and our own script averages over energy, so counts and shares are approximate.", "A shell's centre is the mean energy of the middle 80% of its filled states, over all its element's atoms, and its marks are the means around their 10% and 90% points. Its count includes its share of the bonds, so a formally empty shell has one too.", "Energies are from the Fermi level, and states are counted down to −12 eV, or −17 for Sc 3d and B 2p. A shell may have gaps between its marks, so its centre is a mean and needn't be a level. Weight in a distant band can pull a mark far out, and the centre too.", "Densities of states are of both spins, and are converged to about 5%, except beside narrow peaks and in dips. Those at the Fermi level are averaged over about 0.1 eV, so beside a steep edge they take in its tail.", "The rest of the states lies in shells that aren't named, such as most elements' outer s, or in no orbital, as between the atoms. Most metals' empty p shells aren't projected on, so their neighbours' counts and shares take in part of that weight.", "The d shell of Sc is wide enough to take in part of the neighbours' states, so its weight in the filled states and at the Fermi level can be too high."], "values": {"filled_shells": {"Sc 3d": {"electrons_per_atom": 1.7, "centre_eV": -3.22, "lower_mark_eV": -8.5, "upper_mark_eV": -0.5}, "Ni 3d": {"electrons_per_atom": 8.7, "centre_eV": -3.27, "lower_mark_eV": -5.3, "upper_mark_eV": -1.3}, "B 2p": {"electrons_per_atom": 2.6, "centre_eV": -5.1, "lower_mark_eV": -10.6, "upper_mark_eV": -1.6}}, "states_at_the_fermi_level_per_eV_per_atom": 0.13, "mean_states_per_eV_per_atom_in_ranges_from_the_fermi_level": {"−1.5 to 0 eV": 0.22, "−0.3 to 0 eV": 0.17, "0 to 0.3 eV": 0.24, "0 to 1.5 eV": 0.17}, "shares_at_the_fermi_level_percent": {"B 2p": 42, "Sc 3d": 41, "Ni 3d": 12, "the rest": 5}, "states_at_the_fermi_level_per_eV_per_atom_of_its_element": {"Sc 3d": 0.26, "Ni 3d": 0.31, "B 2p": 0.074}}, "structure": {"cell": {"a": 7.027, "c": 7.169}, "sites": [["Sc", "8h", 0.195, 0.3347, 0], ["Ni", "2a", 0, 0, 0], ["B", "4e", 0, 0, 0.3881], ["B", "8g", 0.0871, 0.5871, 0.25], ["B", "16i", 0.0384, 0.8224, 0.2297]], "relaxed_in": "r²SCAN", "starting_structure": "a guess, made by putting other elements into another crystal's structure, and relaxing or resizing it with learned potentials"}, "ground_state": {"method": "r²SCAN", "program": "our DFT code", "energy_above_hull_meV_per_atom": 0, "magnetic_order": "none"}, "notes_on_the_results": {"notes": ["Within 1.5 eV of the Fermi level the density of states, per eV and atom and averaged over about 0.1 eV, is highest (0.36) at −0.85 eV. It stays above half of that from −1.03 to −0.68 eV. Within 1.5 eV of the Fermi level it is lowest (0.072) at +0.65 eV."]}, "run_times": {"this_property": ["Our DFT code, r²SCAN single point with density of states (38 atoms, 5×5×5 k-mesh, 900-point k-mesh for the density of states): 41 s on 16 vCPUs (AMD EPYC)."]}}